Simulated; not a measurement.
{"title": "Ordered monolayers of R–CH=CH₂ (R = 12,12,12-trifluorododecyl) on Si(111), with one H on each top Si atom", "method": "Plane-wave PAW DFT in VASP 6.6.1, at 0 K with no vibrations. rev-vdW-DF2 relaxed the structures, and r²SCAN+rVV10, optB88-vdW and BEEF-vdW are single points on those. The three vdW-DFs use VASP's recommended PAW datasets at 500 eV, and r²SCAN+rVV10 harder ones at 600 eV. The single points have real-space projectors, a dipole correction and on a metal a finer mesh of k-points than the relaxations. Smearing is Gaussian, of 0.15 eV on a metal and otherwise 0.03, and energies are extrapolated to none. At each density, rigid molecules with extended chains were packed from random starts, the learned potential PET-MAD-S with D3 relaxed and varied the best of those, and DFT relaxed the lowest few. The free molecule is the lowest of up to four conformers, with its chain extended.", "known_errors": "This kind of calculation missed our marks against measured monolayers, each of which was compared at its measured density, or else at the one with the lowest energy per molecule. For 33 layers the change of work function was off by 0.5 to 0.6 eV (69 to 87%, by the functional), mostly too negative, which is about as poor as guessing one value. Only 8 of those were measured from a clean face, and there rev-vdW-DF2 was off by 0.4 eV (56%). The tilts of 22 were off by 23° (109%), mostly too large. The thicknesses of 13 were off by 18%, and the densities of 18 by 19%, both mostly too small. The energies are unchecked. A second, harder search of 55 random layers found a packing over 0.1 eV lower for 3 of them, by up to 0.3 eV (16%). It moved their changes of work function, which depend strongly on the packing, by about 0.14 eV (12%) on average, and by up to 1.6 eV. Finer k-points moved 16 layers' energies by at most 0.02 eV (0.3% on average). The layer is a perfect crystal with at most three molecules in its cell, on a flat face. So small a cell can space the heads unevenly, which overstates a layer's crowding. A real layer has disordered chains, domains and pinholes, and may rebuild the face, as thiolates do on Cu, Ag and Au by binding adatoms. The search started from the stated form of the head, with acidic protons free to move, so another form may be lower. No barrier to forming the layer, or to its falling apart, was calculated. The energies leave out the entropy that a gas loses on binding, and any solvent, so they don't by themselves say which density forms. ", "face": {"name": "Si(111), with one H on each top Si atom", "made": "The slab was cut from the bulk crystal, with 3 bilayers and an H-capped back. The lowest bilayer and its H are held. It keeps the lattice constants of r²SCAN+rVV10, and was relaxed again in each layer's own cell."}, "molecule": {"formula": "C₁₄H₂₅F₃", "smiles": "C=CCCCCCCCCCCCC(F)(F)F", "R": "12,12,12-trifluorododecyl"}, "equation": "Si–H* + R–CH=CH₂ → Si–CH₂CH₂R*", "notation": "* marks what is on the face, and a negative energy is downhill from the clean face and the gas. A tilt is from the face's normal, and the thickness runs from the clean face's highest atom to each molecule's highest, both other than H, and is averaged over the cell's molecules. The change of work function is that of the vacuum level over the face, against that under the slab. It leaves out band bending.", "layers": [{"molecules_per_nm²": 3.91, "area_per_molecule_Å²": 25.6, "molecules_in_the_cell": 2, "k_points": "2×3", "energy_of_the_equation_per_molecule_eV": {"rev-vdW-DF2": -2.36, "r²SCAN+rVV10": -2.45, "optB88-vdW": -2.81, "BEEF-vdW": -1.95}, "energy_per_area_in_rev-vdW-DF2_eV_per_nm²": -9.2, "change_of_work_function_eV": {"rev-vdW-DF2": 0.36, "r²SCAN+rVV10": 0.38, "optB88-vdW": 0.37, "BEEF-vdW": 0.38}, "tilt_of_each_tail_degrees": [47, 48], "thickness_Å": 14.6, "gauche_bonds_within_the_cell's_tails": 0, "each_molecule's_bonds_to_the_face_Å": ["C–Si 1.92", "C–Si 1.91"], "packings_relaxed_with_the_potential": 80, "DFT's_other_packings_above_it_eV_per_molecule": [0.0, 0.15]}, {"molecules_per_nm²": 3.13, "area_per_molecule_Å²": 32.0, "molecules_in_the_cell": 2, "k_points": "2×3", "energy_of_the_equation_per_molecule_eV": {"rev-vdW-DF2": -2.31, "r²SCAN+rVV10": -2.39, "optB88-vdW": -2.74, "BEEF-vdW": -1.97}, "energy_per_area_in_rev-vdW-DF2_eV_per_nm²": -7.2, "change_of_work_function_eV": {"rev-vdW-DF2": -0.1, "r²SCAN+rVV10": -0.09, "optB88-vdW": -0.1, "BEEF-vdW": -0.1}, "tilt_of_each_tail_degrees": [56, 57], "thickness_Å": 12.7, "gauche_bonds_within_the_cell's_tails": 0, "each_molecule's_bonds_to_the_face_Å": ["C–Si 1.91", "C–Si 1.93"], "packings_relaxed_with_the_potential": 80, "DFT's_other_packings_above_it_eV_per_molecule": [0.01, 0.07]}], "between_the_densities": {"molecules_per_nm²_with_the_lowest_energy_per_molecule": {"rev-vdW-DF2": 3.91, "r²SCAN+rVV10": 3.91, "optB88-vdW": 3.91, "BEEF-vdW": 3.13}, "one_density_is_within_0.05_eV_of_the_lowest_in_every_method": true, "energy_of_each_added_molecule_eV": {"from 3.13 to 3.91 per nm²": {"rev-vdW-DF2": -2.5, "r²SCAN+rVV10": -2.7, "optB88-vdW": -3.1, "BEEF-vdW": -1.9}}, "note": "An added molecule's energy is a small difference between two layers, which magnifies their errors several times."}, "structure_of_one_layer": {"molecules_per_nm²": 3.91, "cell_Å": [[-3.844, 6.657, 0.0], [-5.766, -3.329, 0.0], [0.0, 0.0, 48.0]], "atoms_Å": ["Si -5.77 1.11 2.50 held", "H -5.77 1.11 1.00 held", "Si -1.92 3.33 3.28 held", "Si -3.85 0.00 5.64", "Si -5.77 -1.11 6.43", "Si -1.93 -1.08 8.79", "Si -3.83 -2.20 9.62", "Si -3.84 -2.22 2.50 held", "H -3.84 -2.22 1.00 held", "Si 0.00 0.00 3.28 held", "Si -5.76 3.33 5.63", "Si -7.68 2.22 6.43", "Si -3.83 2.24 8.79", "Si -5.75 1.10 9.54", "H -5.73 1.06 11.05", "Si -1.92 1.11 2.50 held", "H -1.92 1.11 1.00 held", "Si -3.84 0.00 3.28 held", "Si -0.00 -0.00 5.64", "Si -1.93 -1.11 6.43", "Si -7.67 2.25 8.79", "Si -3.83 4.48 9.54", "H -3.81 4.50 11.06", "Si -3.84 4.44 2.50 held", "H -3.84 4.44 1.00 held", "Si -5.77 3.33 3.28 held", "Si -1.92 3.33 5.64", "Si -3.84 2.23 6.43", "Si -5.75 -1.12 8.79", "Si -1.92 1.13 9.60", "C -3.99 -2.30 11.53", "C -2.76 -2.82 12.30", "C -3.13 -3.53 13.61", "C -1.95 -4.26 14.26", "C -2.36 -5.06 15.50", "C -1.25 -5.96 16.05", "C -1.70 -6.83 17.23", "C -0.60 -7.75 17.75", "C -1.05 -8.63 18.91", "C 0.05 -9.54 19.46", "C -0.41 -10.41 20.63", "C 0.69 -11.30 21.19", "C 0.20 -12.10 22.40", "C 1.28 -12.92 23.06", "F 2.29 -12.15 23.56", "F 0.80 -13.68 24.09", "F 1.87 -13.80 22.17", "H -4.83 -3.00 11.69", "H -4.33 -1.33 11.94", "H -2.06 -1.99 12.50", "H -2.19 -3.53 11.67", "H -3.57 -2.81 14.32", "H -3.92 -4.27 13.39", "H -1.51 -4.95 13.51", "H -1.15 -3.54 14.52", "H -3.23 -5.69 15.24", "H -2.71 -4.37 16.29", "H -0.39 -5.34 16.35", "H -0.88 -6.61 15.24", "H -2.06 -6.18 18.05", "H -2.57 -7.44 16.92", "H 0.27 -7.14 18.08", "H -0.22 -8.38 16.93", "H -1.91 -9.25 18.59", "H -1.44 -8.00 19.73", "H 0.43 -10.19 18.65", "H 0.91 -8.93 19.78", "H -1.27 -11.02 20.32", "H -0.80 -9.75 21.44", "H 1.55 -10.69 21.48", "H 1.04 -12.00 20.41", "H -0.60 -12.80 22.13", "H -0.20 -11.43 23.18", "C -2.04 0.90 11.49", "C -1.89 2.07 12.46", "C -2.11 1.60 13.90", "C -0.97 0.72 14.45", "C -1.38 -0.12 15.65", "C -0.27 -1.02 16.17", "C -0.70 -1.91 17.33", "C 0.41 -2.82 17.85", "C -0.04 -3.71 19.01", "C 1.06 -4.61 19.56", "C 0.58 -5.48 20.73", "C 1.67 -6.37 21.31", "C 1.17 -7.18 22.51", "C 2.24 -8.01 23.16", "F 3.24 -7.25 23.70", "F 1.75 -8.80 24.16", "F 2.84 -8.87 22.26", "H -1.32 0.10 11.74", "H -3.04 0.44 11.64", "H -2.63 2.86 12.21", "H -0.90 2.54 12.35", "H -2.25 2.47 14.58", "H -3.05 1.03 13.94", "H -0.62 0.04 13.66", "H -0.10 1.36 14.70", "H -2.25 -0.75 15.37", "H -1.74 0.53 16.47", "H 0.60 -0.40 16.48", "H 0.10 -1.66 15.34", "H -1.08 -1.28 18.16", "H -1.56 -2.53 17.01", "H 1.27 -2.21 18.17", "H 0.79 -3.46 17.03", "H -0.90 -4.33 18.68", "H -0.43 -3.07 19.83", "H 1.44 -5.26 18.75", "H 1.92 -4.00 19.89", "H -0.28 -6.09 20.41", "H 0.18 -4.82 21.53", "H 2.53 -5.76 21.62", "H 2.04 -7.06 20.53", "H 0.36 -7.86 22.22", "H 0.77 -6.51 23.29"]}, "run_times": ["rev-vdW-DF2 relaxation of a molecule in VASP, with the learned potential PET-MAD-S choosing the steps, 2 runs (42 atoms): 453 to 470 s each on 32 vCPUs (AMD EPYC, Intel Xeon).", "single points of a molecule in VASP, in rev-vdW-DF2, optB88-vdW, BEEF-vdW (42 atoms): 926 s on 32 vCPUs (AMD EPYC).", "single points of a molecule in VASP, in r²SCAN+rVV10 (42 atoms): 434 s on 32 vCPUs (Intel Xeon).", "search over packings with the learned potential PET-MAD-S and D3, 2 runs (116 to 124 atoms): 1,311 to 1,946 s each on 32 vCPUs (AMD EPYC).", "rev-vdW-DF2 relaxation in VASP, with the learned potential PET-MAD-S choosing the steps, 6 runs (116 to 124 atoms): 444 to 926 s each on 32 vCPUs (AMD EPYC, Intel Xeon).", "rev-vdW-DF2 relaxation in VASP, with the learned potential PET-MAD-S choosing the steps, 5 runs (32 to 40 atoms): 265 to 478 s each on 16 vCPUs (AMD EPYC).", "single points in VASP, in rev-vdW-DF2, optB88-vdW, BEEF-vdW, 2 runs (116 to 124 atoms): 426 to 595 s each on 32 vCPUs (AMD EPYC, Intel Xeon).", "single points in VASP, in r²SCAN+rVV10, 4 runs (32 to 124 atoms): 208 to 854 s each on 32 vCPUs (AMD EPYC, Intel Xeon).", "single points in VASP, in rev-vdW-DF2, with spin, 2 runs (116 to 124 atoms): 342 to 552 s each on 32 vCPUs (AMD EPYC).", "single points in VASP, in rev-vdW-DF2, optB88-vdW, BEEF-vdW, 2 runs (32 to 40 atoms): 429 to 470 s each on 16 vCPUs (AMD EPYC, Intel Xeon)."]}